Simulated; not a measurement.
{"series": "Ordered monolayers: R–PO(OH)₂ → RPO₃H* + ½ H₂; bare TiC(100); 4.29 molecules per nm²", "what_changes": "the tail", "about": "These values are gathered from the members' own records, and the series may have further members that aren't given here. A pair of members is compared in the methods that have both. The methods disagree on it if two put it in opposite orders, each by more than any stated margin, and it's otherwise too close to tell if one is within that margin. Signs are counted likewise. A percentage is null where the mean size is within the margin. Agreement between methods doesn't show that they're right.", "quantities": [{"quantity": "the energy of the equation, per molecule, in eV", "methods_and_checks": ["Plane-wave PAW DFT in VASP 6.6.1, at 0 K with no vibrations. rev-vdW-DF2 relaxed the structures, and r²SCAN+rVV10, optB88-vdW and BEEF-vdW are single points on those. This slab is thin: with four more planes, two layers' changes of work function moved by 0.10 and 0.06 eV (5 and 19%), and the energy moved by at most 0.05 eV (4%). These calculations missed our marks against measured monolayers, as their changes of work function are off by 69 to 87%, mostly too negative, and their energies are unchecked. A second, harder search of 55 random layers found a packing over 0.1 eV lower for 3 of them, by up to 0.3 eV (16%). It moved their changes of work function, which depend strongly on the packing, by about 0.14 eV (12%) on average, and by up to 1.6 eV."], "members": [{"member": "R = butyl", "rev-vdW-DF2": -2.03, "r²SCAN+rVV10": -2.17, "optB88-vdW": -2.36, "BEEF-vdW": -1.54}, {"member": "R = phenyl", "rev-vdW-DF2": -2.05, "r²SCAN+rVV10": -2.21, "optB88-vdW": -2.39, "BEEF-vdW": -1.47}, {"member": "R = octyl", "rev-vdW-DF2": -2.34, "r²SCAN+rVV10": -2.49, "optB88-vdW": -2.82, "BEEF-vdW": -1.74}, {"member": "R = dodecyl", "rev-vdW-DF2": -2.7, "r²SCAN+rVV10": -2.85, "optB88-vdW": -3.32, "BEEF-vdW": -2.14}], "agreement": {"margin": 0.1, "all methods": {"on_each_member's_sign": {"agree": 4, "disagree": 0}, "on_each_pair's_order": {"agree": 5, "disagree": 0, "too_close_to_tell": 1}}, "r²SCAN+rVV10 against rev-vdW-DF2": {"on_each_member's_sign": {"agree": 4, "disagree": 0}, "on_each_pair's_order": {"agree": 5, "disagree": 0, "too_close_to_tell": 1}, "mean_difference": -0.15, "mean_absolute_difference_as_percent_of_the_mean_size": 6.6, "mean_absolute_difference_in_changes_between_members_as_percent_of_their_mean_size": 2.6}, "optB88-vdW against rev-vdW-DF2": {"on_each_member's_sign": {"agree": 4, "disagree": 0}, "on_each_pair's_order": {"agree": 5, "disagree": 0, "too_close_to_tell": 1}, "mean_difference": -0.443, "mean_absolute_difference_as_percent_of_the_mean_size": 19.4, "mean_absolute_difference_in_changes_between_members_as_percent_of_their_mean_size": 43.9}, "BEEF-vdW against rev-vdW-DF2": {"on_each_member's_sign": {"agree": 4, "disagree": 0}, "on_each_pair's_order": {"agree": 5, "disagree": 0, "too_close_to_tell": 1}, "mean_difference": 0.557, "mean_absolute_difference_as_percent_of_the_mean_size": 24.5, "mean_absolute_difference_in_changes_between_members_as_percent_of_their_mean_size": 15.2}}}, {"quantity": "the change of work function, in eV", "methods_and_checks": ["Plane-wave PAW DFT in VASP 6.6.1, at 0 K with no vibrations. rev-vdW-DF2 relaxed the structures, and r²SCAN+rVV10, optB88-vdW and BEEF-vdW are single points on those. This slab is thin: with four more planes, two layers' changes of work function moved by 0.10 and 0.06 eV (5 and 19%), and the energy moved by at most 0.05 eV (4%). These calculations missed our marks against measured monolayers, as their changes of work function are off by 69 to 87%, mostly too negative, and their energies are unchecked. A second, harder search of 55 random layers found a packing over 0.1 eV lower for 3 of them, by up to 0.3 eV (16%). It moved their changes of work function, which depend strongly on the packing, by about 0.14 eV (12%) on average, and by up to 1.6 eV."], "members": [{"member": "R = butyl", "rev-vdW-DF2": -0.22, "r²SCAN+rVV10": -0.17, "optB88-vdW": -0.2, "BEEF-vdW": -0.07}, {"member": "R = phenyl", "rev-vdW-DF2": -0.52, "r²SCAN+rVV10": -0.48, "optB88-vdW": -0.49, "BEEF-vdW": -0.36}, {"member": "R = octyl", "rev-vdW-DF2": -0.22, "r²SCAN+rVV10": -0.16, "optB88-vdW": -0.19, "BEEF-vdW": -0.07}, {"member": "R = dodecyl", "rev-vdW-DF2": -0.28, "r²SCAN+rVV10": -0.22, "optB88-vdW": -0.25, "BEEF-vdW": -0.12}], "agreement": {"margin": 0.3, "all methods": {"on_each_member's_sign": {"agree": 1, "disagree": 0, "too_close_to_tell": 3}, "on_each_pair's_order": {"agree": 0, "disagree": 0, "too_close_to_tell": 6}}, "r²SCAN+rVV10 against rev-vdW-DF2": {"on_each_member's_sign": {"agree": 1, "disagree": 0, "too_close_to_tell": 3}, "on_each_pair's_order": {"agree": 0, "disagree": 0, "too_close_to_tell": 6}, "mean_difference": 0.0525, "mean_absolute_difference_as_percent_of_the_mean_size": 16.9, "mean_absolute_difference_in_changes_between_members_as_percent_of_their_mean_size": null}, "optB88-vdW against rev-vdW-DF2": {"on_each_member's_sign": {"agree": 1, "disagree": 0, "too_close_to_tell": 3}, "on_each_pair's_order": {"agree": 0, "disagree": 0, "too_close_to_tell": 6}, "mean_difference": 0.0275, "mean_absolute_difference_as_percent_of_the_mean_size": 8.9, "mean_absolute_difference_in_changes_between_members_as_percent_of_their_mean_size": null}, "BEEF-vdW against rev-vdW-DF2": {"on_each_member's_sign": {"agree": 1, "disagree": 0, "too_close_to_tell": 3}, "on_each_pair's_order": {"agree": 0, "disagree": 0, "too_close_to_tell": 6}, "mean_difference": 0.155, "mean_absolute_difference_as_percent_of_the_mean_size": 50.0, "mean_absolute_difference_in_changes_between_members_as_percent_of_their_mean_size": null}}}]}